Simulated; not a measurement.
{"property": "segregation of a dopant, solute or vacancy to a planar fault", "host": "InN", "host_structure": "wurtzite", "fault": "I1 stacking fault on (0 0 0 1)", "guest": "Mn on a site of In, at a charge of −1", "series": ["Guests on sites of In at the I1 stacking fault on (0 0 0 1) in wurtzite InN"], "definition": "A segregation energy is that of the cell with the guest at a site, less that with it at the reference, 12.5 Å from the fault's middle. A negative one means that the fault binds the guest. The cell has a uniform background of opposite charge, and no free carriers. The record is for this charge alone, which needn't be the stable one. The fault is polar: in r²SCAN an electron's potential energy steps by −0.099 eV across it, as the height rises towards the cation face. So a negative guest lies 0.099 eV higher anywhere below the fault, until free carriers screen the step. Its energies are shifted to count from the crystal on the other side, with the repeated cell's own field taken out. Every method takes r²SCAN's step, so they agree more than they otherwise would.", "method": "r²SCAN, with plane waves and PAW, in a fixed periodic cell of 216 sites, in which the faults lie 26 Å apart and the guest 12.3 Å from its images. The learned potential PET-MAD, which knows no charge, relaxed 24 starts, with the guest or its neighbours pushed off each site. r²SCAN relaxed every atom, from each ideal site, shaken and without symmetry. The plane waves faded out smoothly about a cutoff of 510 eV, with Gaussian smearing of 0.01 eV, and energies are taken to zero width. The k-mesh was 2×2×1, shifted off Γ. The DFT code's search for lower electronic states ran on each final structure, and included magnetic ones. HSE06 and PBEsol repeated the main sites as single points on r²SCAN's structures, at 480 and 480 eV. The structures were scaled by 0.998 for PBEsol, which brings the pure host to that functional's own volume. There is no spin–orbit coupling, and no vibration or temperature. Neighbours are listed out to 2.64 Å, or to 1.22 times the nearest one's distance if that is more.", "known_errors": "No segregation energy has been checked against a measurement. Wider or longer cells moved ten guests' energies by 0.003 eV (3%) on average, and at most by 0.019. A search with about three times the starts, and harder shakes, changed one of 32 cases drawn at random by over 0.01 eV: an interstitial H, by 0.08. None of those guests had a lone pair.", "doubts": ["Some of these results are doubtful; see the notes after them."], "segregation_energy_on_the_site_nearest_the_fault's_middle_eV": {"r2SCAN": 0.076, "HSE06": 0.082, "PBEsol": 0.068}, "agreement": "The methods agree on the sign. They span 0.014, or 19% of their mean size.", "lowest_site_near_the_fault": {"height_ang": 1.78, "segregation_energy_eV": {"r2SCAN": -0.004, "HSE06": -0.008, "PBEsol": 0.004}}, "sites": [{"height_ang": -1.09, "segregation_energy_eV": {"r2SCAN": 0.076, "HSE06": 0.082, "PBEsol": 0.068}, "r2SCAN": {"without_the_guest": {"stacking": "cubic", "neighbours_ang": "3 N at 2.163, 1 N at 2.176", "bader_charge_e": 1.55}, "neighbours_ang": "3 N at 2.079, 1 N at 2.087", "move_off_the_site_ang": 0.02, "bader_charge_e": 1.39, "moment_muB": 4.17, "gap_on_a_mesh_that_misses_the_band_edges_eV": 0.1}}, {"height_ang": 1.78, "segregation_energy_eV": {"r2SCAN": -0.004, "HSE06": -0.008, "PBEsol": 0.004}, "r2SCAN": {"without_the_guest": {"stacking": "hexagonal", "neighbours_ang": "3 N at 2.164, 1 N at 2.170", "bader_charge_e": 1.54}, "neighbours_ang": "3 N at 2.079, 1 N at 2.086", "move_off_the_site_ang": 0.01, "bader_charge_e": 1.38, "moment_muB": 4.19, "gap_on_a_mesh_that_misses_the_band_edges_eV": 0.15}}, {"height_ang": -3.95, "segregation_energy_eV": {"r2SCAN": 0.085}, "r2SCAN": {"without_the_guest": {"stacking": "hexagonal", "neighbours_ang": "3 N at 2.162, 1 N at 2.169", "bader_charge_e": 1.55}, "neighbours_ang": "1 N at 2.062, 2 N at 2.077, 1 N at 2.085", "move_off_the_site_ang": 0.02, "bader_charge_e": 1.4, "moment_muB": 4.15, "gap_on_a_mesh_that_misses_the_band_edges_eV": 0.09}}, {"height_ang": 4.65, "segregation_energy_eV": {"r2SCAN": 0.006}, "r2SCAN": {"without_the_guest": {"stacking": "hexagonal", "neighbours_ang": "3 N at 2.162, 1 N at 2.170", "bader_charge_e": 1.55}, "neighbours_ang": "1 N at 2.076, 2 N at 2.083, 1 N at 2.090", "move_off_the_site_ang": 0.02, "bader_charge_e": 1.39, "moment_muB": 4.2, "gap_on_a_mesh_that_misses_the_band_edges_eV": 0.14}}, {"height_ang": 10.37, "segregation_energy_eV": {"r2SCAN": 0.003}, "r2SCAN": {"without_the_guest": {"stacking": "hexagonal", "neighbours_ang": "3 N at 2.162, 1 N at 2.170", "bader_charge_e": 1.55}, "neighbours_ang": "1 N at 2.071, 2 N at 2.082, 1 N at 2.089", "move_off_the_site_ang": 0.02, "bader_charge_e": 1.39, "moment_muB": 4.19, "gap_on_a_mesh_that_misses_the_band_edges_eV": 0.11}}, {"height_ang": -12.54, "role": "the reference", "stands_at_eV": 0.099, "r2SCAN": {"without_the_guest": {"stacking": "hexagonal", "neighbours_ang": "3 N at 2.162, 1 N at 2.170", "bader_charge_e": 1.55}, "neighbours_ang": "1 N at 2.069, 1 N at 2.079, 1 N at 2.084, 1 N at 2.089", "move_off_the_site_ang": 0.02, "bader_charge_e": 1.39, "moment_muB": 4.18, "gap_on_a_mesh_that_misses_the_band_edges_eV": 0.1}}], "clean_fault_r2SCAN": {"energy_mJ_per_m2": 40.8, "expansion_along_the_normal_ang": 0.02, "volume_for_each_site_ang3": 15.6}, "perfect_crystal_r2SCAN": {"space_group": "P6_3mc (186)", "unstrained_cell_to_which_the_indices_refer": {"a_ang": 3.548, "b_ang": 3.548, "c_ang": 5.722, "alpha": 90.0, "beta": 90.0, "gamma": 120.0}, "bulk_modulus_at_fixed_shape_and_sites_GPa": 140, "unstrained_gap_eV": 0.08}, "structures_r2SCAN": {"about": "The atoms are those nearest the guest, in Å from it, with z along the fault's normal.", "cell_ang": [[10.643, -6.145, 0.0], [0.0, 12.289, 0.0], [-1.774, 1.024, 25.769]], "at_a_height_of_-1.09_ang": ["Mn 0.000 0.000 0.000", "N 1.703 -0.979 -0.676", "N -0.004 -0.004 2.079", "N 0.000 1.967 -0.680", "N -1.712 -0.985 -0.675", "In 1.746 1.009 2.827", "In -1.755 1.008 2.827", "In -0.005 -2.024 2.829", "In 1.752 -1.012 -2.836", "In -1.761 -1.013 -2.833", "In -0.003 2.029 -2.838", "In 1.755 -3.035 -0.018", "In -1.752 3.040 -0.020", "In 1.747 3.044 -0.020", "In 3.510 -0.005 -0.018", "In -1.767 -3.037 -0.018", "In -3.517 -0.008 -0.018", "N -0.005 0.000 -3.588"], "at_the_reference": ["Mn 0.000 0.000 0.000", "N -0.004 -0.004 2.069", "N 1.705 -0.982 -0.672", "N -0.001 1.971 -0.676", "N -1.714 -0.986 -0.672", "In -0.003 2.019 2.811", "In 1.748 -1.012 2.813", "In -1.755 -1.013 2.812", "In 1.752 -1.012 -2.833", "In -1.762 -1.013 -2.831", "In -0.004 2.029 -2.835", "In 1.755 -3.037 -0.020", "In 1.748 3.044 -0.022", "In 3.511 -0.004 -0.020", "In -1.754 3.041 -0.022", "In -1.766 -3.038 -0.020", "In -3.517 -0.006 -0.021", "N -0.005 0.000 -3.584"]}, "notes_on_the_results": {"doubts": ["At some sites the cell has almost no gap, so a level is partly filled, and the guest needn't have the cell's charge."]}, "run_times": ["r²SCAN relaxation of the perfect crystal, in the DFT code (4 atoms): 14 s on 8 vCPUs (AMD EPYC).", "r²SCAN relaxation of a fault, with single points of it and of the perfect crystal, in the DFT code, 2 runs (18 to 34 atoms): 140 to 239 s each on 16 vCPUs (AMD EPYC, Intel Xeon).", "a search of a guest's sites and forms on the learned potential PET-MAD (216 atoms): 113 s on 16 vCPUs (AMD EPYC).", "r²SCAN runs of the wide cell without a guest, in the DFT code, 2 runs (216 atoms): 60 to 761 s each on 16 vCPUs (Intel Xeon).", "r²SCAN relaxation and single point of a guest at one site, in the DFT code, 6 runs (216 atoms): 1,010 to 2,413 s each on 16 vCPUs (Intel Xeon).", "HSE06 single points on r²SCAN's structures, in the DFT code (216 atoms): 184 s on one H100.", "PBEsol search for the perfect crystal's volume, in the DFT code (4 atoms): 5 s on 8 vCPUs (AMD EPYC).", "PBEsol single points on r²SCAN's structures, in the DFT code, 3 runs (216 atoms): 424 to 649 s each on 16 vCPUs (AMD EPYC, AMD EPYC 9755)."]}